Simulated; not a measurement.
{"material": "amorphous Mg₃₈Si₃₄Al₁₄La₁₄ oxide", "family": "silicate, aluminate and oxynitride glasses", "design": {"Al": 14, "Mg": 38, "Sr": 0, "La": 14, "Y": 0, "Sc": 0, "Ta": 0, "Ti": 0, "nitrogen": 0}, "nominal_atomic_percent": {"Mg": 15.32, "Si": 13.71, "Al": 5.64, "La": 5.64, "O": 59.68}, "method": "One small cell of this glass, which a learned potential quenched from the melt. r²SCAN in the DFT code relaxed the atoms without spin, in a cell whose volume the potential had set, and HSE06 was run on the result. A gap lies between a cell's highest filled and lowest empty levels at Γ, so tail and defect states count. The formation energy is from the elements' crystals and O₂ and N₂ molecules, with no correction. The quench is many orders of magnitude faster than any real melt's, and the glass has no hydrogen or pores, so a deposited film may be denser or lighter. This composition may crystallise or unmix when it is really melted.", "check_against_measurements": "None of these values has been checked against measurements.", "atoms_in_the_cell": {"Al": 4, "La": 4, "Mg": 13, "O": 47, "Si": 11}, "shows_crystalline_order": false, "formation_energy_ev_per_atom": -3.075, "r2scan_gap_ev": 4.488, "hse06_gap_ev": 5.598, "relaxation": {"converged": true, "steps": 7, "energy_change_ev": -0.093, "largest_force_left_ev_per_angstrom": 0.052}, "structure_from_the_learned_potential": {"cubic_cell_side_angstrom": 10.051, "positions_angstrom": {"Al": [[10.0, 4.733, 9.702], [9.296, 2.707, 7.535], [4.115, 7.582, 3.432], [0.083, 0.991, 3.264]], "La": [[0.576, 7.415, 4.575], [2.543, 5.481, 1.377], [7.74, 7.185, 7.747], [6.456, 3.872, 10.033]], "Mg": [[8.991, 6.771, 1.333], [9.494, 4.127, 2.992], [6.436, 0.416, 0.845], [5.377, 8.841, 5.794], [5.129, 2.345, 5.622], [4.194, 5.299, 5.568], [6.975, 5.927, 3.995], [7.619, 0.911, 5.876], [1.316, 6.658, 8.253], [5.118, 0.543, 3.255], [3.992, 9.004, 0.307], [3.174, 3.773, 8.604], [3.456, 2.245, 1.129]], "O": [[4.466, 0.568, 1.385], [6.189, 8.629, 0.011], [9.666, 9.509, 9.352], [4.19, 3.931, 0.381], [1.653, 4.941, 9.307], [3.856, 5.351, 7.5], [2.601, 3.94, 5.109], [9.43, 6.329, 9.12], [0.611, 3.492, 6.781], [5.761, 4.17, 5.628], [2.084, 9.603, 0.042], [7.463, 4.224, 3.188], [6.258, 1.525, 9.196], [7.09, 6.282, 1.208], [3.088, 7.477, 8.934], [6.971, 9.552, 2.643], [10.021, 5.04, 1.402], [1.535, 0.232, 7.631], [7.919, 2.997, 6.46], [0.306, 4.975, 4.431], [5.317, 6.284, 9.505], [5.128, 6.484, 4.309], [5.297, 7.569, 7.241], [6.942, 4.914, 7.986], [1.373, 1.665, 4.195], [9.125, 0.922, 7.226], [9.093, 3.353, 9.145], [1.456, 6.043, 6.38], [4.011, 0.159, 8.599], [4.312, 9.105, 4.217], [9.375, 9.65, 4.032], [2.492, 6.902, 3.395], [5.795, 0.602, 6.679], [2.37, 2.099, 9.464], [6.607, 1.741, 4.323], [7.286, 8.958, 5.278], [0.344, 0.619, 1.609], [0.433, 8.003, 1.401], [4.395, 2.546, 7.525], [8.963, 2.269, 3.283], [4.557, 7.429, 1.659], [8.374, 7.338, 3.398], [4.007, 2.007, 4.097], [9.887, 8.337, 6.988], [7.856, 5.752, 5.81], [2.435, 3.362, 2.473], [6.788, 2.191, 1.706]], "Si": [[0.553, 9.409, 0.671], [5.174, 1.232, 8.06], [10.048, 9.742, 7.762], [7.353, 2.597, 3.157], [7.91, 8.889, 3.756], [2.574, 2.687, 3.951], [1.162, 4.572, 5.742], [5.898, 7.202, 0.69], [4.337, 6.7, 8.229], [7.12, 4.429, 6.45], [2.457, 0.627, 8.884]]}}, "structure_relaxed_by_dft": {"cubic_cell_side_angstrom": 10.051, "positions_angstrom": {"Al": [[10.0, 4.715, 9.686], [9.299, 2.704, 7.524], [4.117, 7.578, 3.432], [0.073, 0.978, 3.292]], "La": [[0.582, 7.41, 4.578], [2.566, 5.492, 1.378], [7.724, 7.154, 7.719], [6.493, 3.907, 0.039]], "Mg": [[8.991, 6.773, 1.309], [9.489, 4.111, 2.984], [6.427, 0.428, 0.84], [5.365, 8.89, 5.836], [5.122, 2.342, 5.612], [4.215, 5.283, 5.573], [6.968, 5.907, 3.956], [7.624, 0.905, 5.862], [1.297, 6.678, 8.246], [5.105, 0.524, 3.255], [3.997, 9.029, 0.284], [3.181, 3.785, 8.603], [3.481, 2.25, 1.142]], "O": [[4.461, 0.555, 1.401], [6.164, 8.655, 0.002], [9.693, 9.529, 9.357], [4.211, 3.947, 0.392], [1.652, 4.965, 9.315], [3.858, 5.351, 7.505], [2.607, 3.951, 5.109], [9.385, 6.308, 9.118], [0.616, 3.501, 6.786], [5.774, 4.15, 5.613], [2.097, 9.639, 0.047], [7.46, 4.2, 3.168], [6.232, 1.569, 9.206], [7.069, 6.336, 1.267], [3.092, 7.45, 8.959], [6.975, 9.515, 2.649], [9.977, 5.031, 1.388], [1.533, 0.3, 7.641], [7.936, 2.996, 6.436], [0.3, 4.965, 4.423], [5.348, 6.289, 9.5], [5.099, 6.399, 4.223], [5.267, 7.564, 7.228], [6.946, 4.897, 7.97], [1.36, 1.669, 4.223], [9.121, 0.907, 7.213], [9.1, 3.337, 9.132], [1.447, 6.039, 6.374], [4.013, 0.176, 8.593], [4.337, 9.084, 4.236], [9.374, 9.637, 4.062], [2.468, 6.954, 3.384], [5.803, 0.629, 6.694], [2.394, 2.127, 9.483], [6.609, 1.713, 4.319], [7.278, 8.929, 5.292], [0.357, 0.579, 1.651], [0.462, 7.962, 1.338], [4.365, 2.549, 7.507], [8.956, 2.254, 3.272], [4.524, 7.458, 1.637], [8.407, 7.325, 3.422], [3.998, 1.995, 4.091], [9.95, 8.334, 7.023], [7.844, 5.748, 5.792], [2.417, 3.356, 2.483], [6.762, 2.175, 1.718]], "Si": [[0.58, 9.402, 0.673], [5.164, 1.264, 8.061], [0.019, 9.758, 7.768], [7.35, 2.576, 3.155], [7.915, 8.868, 3.773], [2.569, 2.69, 3.96], [1.162, 4.571, 5.732], [5.88, 7.23, 0.695], [4.337, 6.694, 8.237], [7.125, 4.419, 6.436], [2.471, 0.666, 8.897]]}}, "run_times": ["a learned potential's quench at 7 K/ps in LAMMPS, 4 melts to a run, 4 runs (399 to 404 atoms): 2,937 to 3,456 s each on 4 vCPUs (AMD EPYC).", "a learned potential's quench of 6 small cells in LAMMPS (82 atoms): 205 s on 4 vCPUs (AMD EPYC).", "r²SCAN relaxation, 6 runs (77 to 82 atoms): 44 to 59 s each on 16 vCPUs (Intel Xeon).", "r²SCAN single point, 6 runs (77 to 82 atoms): 8 to 14 s each on 16 vCPUs (Intel Xeon).", "HSE06 single point, 6 runs (77 to 82 atoms): 23 to 39 s each on 16 vCPUs (Intel Xeon)."]}